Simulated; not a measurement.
{"material": "Fm-3m K₂Te(110) on Immm LiC(101)", "family": "junctions of semiconductors and insulators", "design": {"substrate": "LiC", "film": "K2Te", "fit": 1}, "method": "One abrupt interface between two stoichiometric slabs in vacuum, at 0 K, with the film strained to the substrate. Each crystal was relaxed beforehand in r²SCAN+rVV10 in VASP. The learned potential PET-MAD ranked its faces and endings, and with D3 chose the arrangement, and but for a ferromagnet set the film's thinning and inner displacements and each slab's far face, which DFT holds as they are. r²SCAN+rVV10 in our DFT code (PAW, 480 eV, dipole correction) relaxed up to 6 Å on each side of the interface, and the same atoms of each slab alone, for up to three pairs of endings. The values are those of the pair with the highest work of separation less what its two cuts cost in the potential. Band edges are those of the unstrained bulk crystals in HSE06, plus any spin–orbit shift from r²SCAN in VASP, lined up by the atoms' potentials in each slab's middle, and followed to the interface along any field there.", "check_against_measurements": {"summary": "The valence offsets were compared with published measurements on 103 pairs, whatever face was measured, and the conduction offsets on 40, many of them derived from measured gaps. They were 0.91 and 0.93 eV off (root mean square). Half of the valence offsets were within 0.38 eV, but 19 missed by over 1 eV, and the worst by 3.9 eV. Sorted afterwards, those with a face that is said to be made neutral by a partly filled plane, or with a warning of a field, did no better than predicting no change, and those with a gap of over 6 eV were about 1.2 eV off. The work and the dipole are unchecked. About a fifth of the library was added after this comparison: most of its magnets, ordered alloys and semimetals, every crystal of over 24 atoms, and those with Pr, Nd or a noble gas.", "properties": {"valence offset": {"bar": "missed, with a mean error in a change of 0.92 eV, against a bar of 0.35 and 1.76 for predicting no change", "least_change_taken_as_resolved": "0.95 eV"}, "conduction offset": {"bar": "missed, with a mean error in a change of 0.70 eV, against a bar of 0.35 and 1.42 for predicting no change", "least_change_taken_as_resolved": "0.95 eV"}}}, "known_limit": "Our DFT code often warns that a k-mesh, which is shifted off Γ, lacks the crystal's symmetry. For 107 bulk crystals with that warning, the HSE06 gaps were within 0.1 eV of VASP's. Its effect on the slabs is untested.", "warnings": ["Nothing tests whether the two crystals would react, or whether this interface could be grown. Other faces, endings or oxygen contents can give very different values."], "substrate": {"formula": "LiC", "space_group": "Immm", "lattice_lengths_A": [3.582, 4.812, 5.329], "face": "(101)", "cells_in_the_ending": 1, "outer_planes_before_relaxing": "Li, C₂ at 0.7 Å, Li at 1.4 Å, Li at 3.0 Å", "hse06_gap_eV": 4.64, "spin_orbit_coupling_included": false, "bare_ionisation_energy_eV": 6.39, "bare_electron_affinity_eV": 1.75}, "film": {"formula": "K2Te", "space_group": "Fm-3m", "lattice_lengths_A": [8.131, 8.131, 8.131], "face": "(110)", "cells_in_the_ending": 1, "outer_planes_before_relaxing": "K₂Te, K₂Te at 2.9 Å", "hse06_gap_eV": 2.78, "spin_orbit_coupling_included": true, "bare_ionisation_energy_eV": 4.56, "bare_electron_affinity_eV": 1.78}, "fit": "2 cells of K₂Te(110) on 6 of LiC(101), with [001] along [11-1], in 92.7 Å² and 210 atoms; the film is strained by +2.5% and −3.3% in the plane and +0.4% along its normal", "values": {"valence_offset_eV": 2.09, "conduction_offset_eV": 0.23, "work_of_separation_J_per_m2": 0.3, "shortest_distance_across_A": 2.97, "interface_dipole_eV": 0.26, "alignment": "staggered (type II), with the lower conduction edge in LiC and the higher valence edge in K₂Te"}, "standard_errors": {}, "definitions": {"valence_offset_eV": "The film's valence edge less the substrate's.", "conduction_offset_eV": "The film's conduction edge less the substrate's.", "work_of_separation_J_per_m2": "The energy to part the interface into two relaxed slabs, with the film still strained.", "shortest_distance_across_A": "The shortest distance between an atom of the substrate and one of the film.", "interface_dipole_eV": "How far joining raises the film's levels against the substrate's, from where a common vacuum level puts them."}, "search": ["the learned potential PET-MAD, with D3's dispersion, relaxed 32 placings, and has a work of separation of 0.36 J/m² for this one", "LiC ends, before relaxing and in one cell of its face, in Li, C₂ at 0.7 Å, Li at 1.4 Å, Li at 3.0 Å", "K₂Te ends, before relaxing and in one cell of its face, in K₂Te, K₂Te at 2.9 Å"], "other_endings": [], "bonding": "shortest distance across 2.97 Å (Te–Li, the film's atom first); contacts within 1.17 times their covalent radii and 0.7 Å of both atoms' shortest: Te–Li 4.3 per nm² at 2.97–3.08 Å, K–Li 11.9 per nm² at 3.12–3.72 Å, K–C 4.3 per nm² at 3.15–3.22 Å", "structure": {"cell_A": [[-8.024, 0.0, 0.0], [-0.633, -11.552, 0.0], [0.0, 0.0, 51.84]], "symbols": "Li C C Li Li C C Li Li C C Li Li C C Li Li C C Li Li C C Li Li C C Li Li C C Li Li C C Li Li C C Li Li C C Li Li C C Li Li C C Li Li C C Li Li C C Li Li C C Li Li C C Li Li C C Li Li C C Li Li C C Li Li C C Li Li C C Li Li C C Li Li C C Li Li C C Li Li C C Li Li C C Li Li C C Li Li C C Li Li C C Li Li C C Li Li C C Li Li C C Li Li C C Li Li C C Li Li C C Li Li C C Li Li C C Li Li C C Li Li C C Li Li C C Li Li C C Li K K Te K K Te K K Te K K Te K K Te K K Te K K Te K K Te K K Te K K Te K K Te K K Te K K Te K K Te", "substrate_atoms": 168, "positions_from_the_learned_potential_A": [[-5.3, -5.05, 6.63], [-4.0, -6.8, 7.15], [-3.25, -5.8, 7.15], [-1.92, -7.57, 7.86], [-3.77, -6.2, 9.41], [-3.55, -4.13, 10.14], [-5.68, -6.98, 10.14], [-5.46, -4.92, 10.84], [-2.17, -7.39, 12.39], [-5.96, -5.33, 13.1], [-5.21, -4.33, 13.1], [-3.86, -6.12, 13.81], [-5.71, -4.74, 15.36], [-4.36, -6.53, 16.07], [-3.61, -5.53, 16.07], [-2.26, -7.32, 16.78], [-4.11, -5.94, 18.33], [-3.89, -3.88, 19.04], [-6.02, -6.73, 19.04], [-5.8, -4.67, 19.75], [-2.51, -7.11, 21.27], [-6.32, -5.06, 22.04], [-5.55, -4.08, 22.0], [-4.23, -5.85, 22.7], [-6.02, -4.46, 24.29], [-4.72, -6.31, 24.97], [-3.97, -5.31, 25.04], [-2.64, -7.01, 24.96], [-6.42, -1.2, 6.63], [-5.12, -2.95, 7.15], [-4.37, -1.95, 7.15], [-3.05, -3.72, 7.86], [-4.89, -2.35, 9.41], [-4.68, -0.28, 10.14], [-6.81, -3.13, 10.14], [-6.59, -1.07, 10.84], [-3.3, -3.54, 12.39], [-7.09, -1.48, 13.1], [-6.34, -0.48, 13.1], [-4.99, -2.27, 13.81], [-6.84, -0.89, 15.36], [-5.49, -2.68, 16.07], [-4.74, -1.68, 16.07], [-3.39, -3.47, 16.78], [-5.24, -2.09, 18.33], [-5.02, -0.03, 19.04], [-7.15, -2.88, 19.04], [-6.93, -0.82, 19.75], [-3.62, -3.29, 21.31], [-7.46, -1.23, 22.04], [-6.69, -0.25, 21.95], [-5.34, -2.02, 22.69], [-7.15, -0.7, 24.24], [-5.75, -2.29, 24.86], [-5.16, -1.24, 25.15], [-4.01, -3.24, 25.88], [-1.28, -5.05, 6.63], [-8.01, -6.8, 7.15], [-7.26, -5.8, 7.15], [-5.94, -7.57, 7.86], [-7.78, -6.2, 9.41], [-7.56, -4.13, 10.14], [-1.67, -6.98, 10.14], [-1.45, -4.92, 10.84], [-6.18, -7.39, 12.39], [-1.95, -5.33, 13.1], [-1.2, -4.33, 13.1], [-7.88, -6.12, 13.81], [-1.7, -4.74, 15.36], [-8.37, -6.53, 16.07], [-7.62, -5.53, 16.07], [-6.28, -7.32, 16.78], [-8.12, -5.94, 18.33], [-7.9, -3.88, 19.04], [-2.01, -6.73, 19.04], [-1.79, -4.67, 19.75], [-6.54, -7.12, 21.28], [-2.29, -5.07, 22.09], [-1.55, -4.06, 22.14], [-8.21, -5.86, 22.77], [-2.02, -4.38, 24.47], [-0.63, -6.27, 25.08], [-7.92, -5.26, 25.16], [-6.56, -7.33, 25.63], [-2.41, -1.2, 6.63], [-1.11, -2.95, 7.15], [-0.36, -1.95, 7.15], [-7.06, -3.72, 7.86], [-0.88, -2.35, 9.41], [-0.66, -0.28, 10.14], [-2.8, -3.13, 10.14], [-2.58, -1.07, 10.84], [-7.31, -3.54, 12.39], [-3.08, -1.48, 13.1], [-2.32, -0.48, 13.1], [-0.98, -2.27, 13.81], [-2.82, -0.89, 15.36], [-1.48, -2.68, 16.07], [-0.73, -1.68, 16.07], [-7.4, -3.47, 16.78], [-1.23, -2.09, 18.33], [-1.0, -0.03, 19.04], [-3.14, -2.88, 19.04], [-2.92, -0.82, 19.75], [-7.67, -3.3, 21.32], [-3.41, -1.23, 22.07], [-2.65, -0.24, 22.05], [-1.32, -2.01, 22.82], [-3.27, -0.63, 24.33], [-1.91, -2.37, 25.36], [-1.1, -1.43, 25.21], [-7.51, -3.2, 25.89], [-4.17, -8.9, 6.63], [-2.87, -10.65, 7.15], [-2.12, -9.65, 7.15], [-0.8, -11.42, 7.86], [-2.64, -10.05, 9.41], [-2.42, -7.98, 10.14], [-4.56, -10.83, 10.14], [-4.33, -8.78, 10.84], [-1.04, -11.24, 12.39], [-4.84, -9.19, 13.1], [-4.08, -8.18, 13.1], [-2.74, -9.98, 13.81], [-4.58, -8.59, 15.36], [-3.24, -10.38, 16.07], [-2.49, -9.38, 16.07], [-1.14, -11.17, 16.78], [-2.98, -9.79, 18.33], [-2.76, -7.73, 19.04], [-4.9, -10.58, 19.04], [-4.68, -8.52, 19.75], [-1.39, -11.0, 21.27], [-5.16, -8.92, 21.92], [-4.43, -7.91, 21.98], [-3.09, -9.69, 22.63], [-4.94, -8.38, 24.15], [-3.59, -10.09, 24.95], [-2.84, -9.09, 24.83], [-1.6, -10.85, 25.01], [-8.18, -8.9, 6.63], [-6.88, -10.65, 7.15], [-6.13, -9.65, 7.15], [-4.81, -11.42, 7.86], [-6.65, -10.05, 9.41], [-6.44, -7.98, 10.14], [-8.57, -10.83, 10.14], [-8.35, -8.78, 10.84], [-5.06, -11.24, 12.39], [-0.82, -9.19, 13.1], [-8.1, -8.18, 13.1], [-6.75, -9.98, 13.81], [-0.57, -8.59, 15.36], [-7.25, -10.38, 16.07], [-6.5, -9.38, 16.07], [-5.15, -11.17, 16.78], [-7.0, -9.79, 18.33], [-6.78, -7.73, 19.04], [-0.89, -10.58, 19.04], [-0.67, -8.52, 19.75], [-5.39, -11.01, 21.27], [-1.18, -8.91, 21.95], [-0.44, -7.9, 21.99], [-7.11, -9.72, 22.54], [-0.82, -8.35, 24.2], [-7.68, -10.16, 24.76], [-6.89, -9.19, 24.66], [-5.61, -10.58, 25.65], [-7.7, -6.1, 45.21], [-4.01, -6.25, 45.21], [-5.7, -3.29, 45.16], [-3.67, -3.25, 42.37], [-7.7, -3.34, 42.37], [-1.84, -6.18, 42.46], [-7.85, -6.15, 39.53], [-3.84, -6.22, 39.53], [-5.68, -3.3, 39.53], [-3.68, -3.26, 36.65], [-7.69, -3.34, 36.65], [-1.83, -6.18, 36.65], [-7.85, -6.15, 33.76], [-3.84, -6.22, 33.76], [-5.68, -3.3, 33.76], [-3.64, -3.22, 30.93], [-7.74, -3.33, 30.96], [-1.88, -6.19, 30.93], [-7.88, -6.06, 28.16], [-3.94, -6.27, 28.0], [-5.7, -3.36, 28.29], [-7.39, -0.33, 45.21], [-3.69, -0.47, 45.21], [-6.01, -9.06, 45.16], [-3.99, -9.03, 42.37], [-8.02, -9.11, 42.37], [-1.52, -0.4, 42.46], [-7.53, -0.37, 39.53], [-3.52, -0.45, 39.53], [-6.0, -9.07, 39.53], [-4.0, -9.03, 36.65], [-8.01, -9.11, 36.65], [-1.51, -0.41, 36.65], [-7.53, -0.37, 33.76], [-3.52, -0.45, 33.76], [-6.0, -9.07, 33.76], [-3.98, -9.06, 30.88], [-8.02, -9.14, 30.88], [-1.48, -0.4, 30.81], [-7.3, -0.33, 27.81], [-3.33, -0.55, 27.79], [-5.98, -9.02, 28.13]], "relaxed_positions_A": [[-5.3, -5.05, 6.63], [-4.0, -6.8, 7.15], [-3.25, -5.8, 7.15], [-1.92, -7.57, 7.86], [-3.77, -6.2, 9.41], [-3.55, -4.13, 10.14], [-5.68, -6.98, 10.14], [-5.46, -4.92, 10.84], [-2.17, -7.39, 12.39], [-5.96, -5.33, 13.1], [-5.21, -4.33, 13.1], [-3.86, -6.12, 13.81], [-5.71, -4.74, 15.36], [-4.36, -6.53, 16.07], [-3.61, -5.53, 16.07], [-2.26, -7.32, 16.78], [-4.11, -5.94, 18.33], [-3.89, -3.88, 19.04], [-6.02, -6.73, 19.04], [-5.8, -4.67, 19.75], [-2.52, -7.1, 21.29], [-6.32, -5.07, 22.05], [-5.55, -4.08, 22.01], [-4.23, -5.86, 22.73], [-6.02, -4.45, 24.31], [-4.7, -6.33, 24.99], [-3.96, -5.33, 25.06], [-2.61, -7.05, 25.13], [-6.42, -1.2, 6.63], [-5.12, -2.95, 7.15], [-4.37, -1.95, 7.15], [-3.05, -3.72, 7.86], [-4.89, -2.35, 9.41], [-4.68, -0.28, 10.14], [-6.81, -3.13, 10.14], [-6.59, -1.07, 10.84], [-3.3, -3.54, 12.39], [-7.09, -1.48, 13.1], [-6.34, -0.48, 13.1], [-4.99, -2.27, 13.81], [-6.84, -0.89, 15.36], [-5.49, -2.68, 16.07], [-4.74, -1.68, 16.07], [-3.39, -3.47, 16.78], [-5.24, -2.09, 18.33], [-5.02, -0.03, 19.04], [-7.15, -2.88, 19.04], [-6.93, -0.82, 19.75], [-3.63, -3.29, 21.33], [-7.45, -1.23, 22.05], [-6.68, -0.26, 21.96], [-5.33, -2.02, 22.72], [-7.15, -0.71, 24.25], [-5.75, -2.32, 24.9], [-5.14, -1.26, 25.15], [-3.99, -3.25, 25.9], [-1.28, -5.05, 6.63], [-8.01, -6.8, 7.15], [-7.26, -5.8, 7.15], [-5.94, -7.57, 7.86], [-7.78, -6.2, 9.41], [-7.56, -4.13, 10.14], [-1.67, -6.98, 10.14], [-1.45, -4.92, 10.84], [-6.18, -7.39, 12.39], [-1.95, -5.33, 13.1], [-1.2, -4.33, 13.1], [-7.88, -6.12, 13.81], [-1.7, -4.74, 15.36], [-8.37, -6.53, 16.07], [-7.62, -5.53, 16.07], [-6.28, -7.32, 16.78], [-8.12, -5.94, 18.33], [-7.9, -3.88, 19.04], [-2.01, -6.73, 19.04], [-1.79, -4.67, 19.75], [-6.54, -7.11, 21.29], [-2.29, -5.07, 22.08], [-1.56, -4.06, 22.14], [-8.21, -5.86, 22.8], [-2.03, -4.4, 24.49], [-0.63, -6.28, 25.09], [-7.91, -5.28, 25.17], [-6.55, -7.34, 25.66], [-2.41, -1.2, 6.63], [-1.11, -2.95, 7.15], [-0.36, -1.95, 7.15], [-7.06, -3.72, 7.86], [-0.88, -2.35, 9.41], [-0.66, -0.28, 10.14], [-2.8, -3.13, 10.14], [-2.58, -1.07, 10.84], [-7.31, -3.54, 12.39], [-3.08, -1.48, 13.1], [-2.32, -0.48, 13.1], [-0.98, -2.27, 13.81], [-2.82, -0.89, 15.36], [-1.48, -2.68, 16.07], [-0.73, -1.68, 16.07], [-7.4, -3.47, 16.78], [-1.23, -2.09, 18.33], [-1.0, -0.03, 19.04], [-3.14, -2.88, 19.04], [-2.92, -0.82, 19.75], [-7.67, -3.29, 21.33], [-3.4, -1.23, 22.07], [-2.65, -0.23, 22.05], [-1.31, -2.02, 22.85], [-3.25, -0.62, 24.34], [-1.88, -2.38, 25.37], [-1.09, -1.42, 25.23], [-7.51, -3.21, 25.91], [-4.17, -8.9, 6.63], [-2.87, -10.65, 7.15], [-2.12, -9.65, 7.15], [-0.8, -11.42, 7.86], [-2.64, -10.05, 9.41], [-2.42, -7.98, 10.14], [-4.56, -10.83, 10.14], [-4.33, -8.78, 10.84], [-1.04, -11.24, 12.39], [-4.84, -9.19, 13.1], [-4.08, -8.18, 13.1], [-2.74, -9.98, 13.81], [-4.58, -8.59, 15.36], [-3.24, -10.38, 16.07], [-2.49, -9.38, 16.07], [-1.14, -11.17, 16.78], [-2.98, -9.79, 18.33], [-2.76, -7.73, 19.04], [-4.9, -10.58, 19.04], [-4.68, -8.52, 19.75], [-1.39, -10.99, 21.29], [-5.17, -8.93, 21.93], [-4.43, -7.92, 21.98], [-3.09, -9.7, 22.65], [-4.94, -8.36, 24.15], [-3.56, -10.1, 24.97], [-2.81, -9.1, 24.86], [-1.55, -10.86, 25.13], [-8.18, -8.9, 6.63], [-6.88, -10.65, 7.15], [-6.13, -9.65, 7.15], [-4.81, -11.42, 7.86], [-6.65, -10.05, 9.41], [-6.44, -7.98, 10.14], [-8.57, -10.83, 10.14], [-8.35, -8.78, 10.84], [-5.06, -11.24, 12.39], [-0.82, -9.19, 13.1], [-8.1, -8.18, 13.1], [-6.75, -9.98, 13.81], [-0.57, -8.59, 15.36], [-7.25, -10.38, 16.07], [-6.5, -9.38, 16.07], [-5.15, -11.17, 16.78], [-7.0, -9.79, 18.33], [-6.78, -7.73, 19.04], [-0.89, -10.58, 19.04], [-0.67, -8.52, 19.75], [-5.39, -11.01, 21.29], [-1.17, -8.91, 21.95], [-0.44, -7.9, 21.99], [-7.11, -9.73, 22.56], [-0.82, -8.34, 24.2], [-7.65, -10.16, 24.77], [-6.86, -9.2, 24.69], [-5.59, -10.62, 25.66], [-7.71, -6.1, 45.3], [-4.01, -6.24, 45.29], [-5.7, -3.28, 45.24], [-3.67, -3.25, 42.46], [-7.7, -3.33, 42.45], [-1.84, -6.18, 42.55], [-7.85, -6.14, 39.62], [-3.84, -6.22, 39.62], [-5.69, -3.29, 39.62], [-3.68, -3.26, 36.73], [-7.69, -3.33, 36.73], [-1.83, -6.18, 36.74], [-7.85, -6.14, 33.85], [-3.84, -6.22, 33.85], [-5.69, -3.29, 33.85], [-3.66, -3.21, 31.02], [-7.73, -3.33, 31.05], [-1.87, -6.19, 30.98], [-7.88, -6.06, 28.22], [-3.95, -6.26, 28.11], [-5.71, -3.36, 28.32], [-7.39, -0.32, 45.3], [-3.69, -0.47, 45.29], [-6.01, -9.06, 45.24], [-3.99, -9.03, 42.46], [-8.02, -9.11, 42.45], [-1.52, -0.4, 42.55], [-7.54, -0.37, 39.62], [-3.52, -0.44, 39.62], [-6.0, -9.07, 39.62], [-4.0, -9.03, 36.73], [-8.01, -9.11, 36.73], [-1.52, -0.41, 36.74], [-7.54, -0.37, 33.85], [-3.52, -0.44, 33.85], [-6.0, -9.07, 33.85], [-3.98, -9.05, 30.98], [-8.01, -9.13, 30.96], [-1.48, -0.4, 30.86], [-7.33, -0.34, 27.92], [-3.36, -0.56, 27.88], [-5.97, -9.03, 28.17]], "largest_force_eV_per_A": 0.039}, "run_times": ["structure search with the learned potential PET-MAD and D3 (210 atoms): 425 s on 16 vCPUs (Intel Xeon).", "r²SCAN+rVV10 potentials and edges of a bulk crystal in our DFT code, 2 runs (3 to 4 atoms): 5 to 7 s each on 16 vCPUs (AMD EPYC).", "HSE06 band edges of a bulk crystal in our DFT code, 2 runs (3 to 4 atoms): 4 to 6 s each on 16 vCPUs (AMD EPYC).", "r²SCAN+rVV10 relaxation of a slab in our DFT code, 3 runs (42 to 210 atoms): 18 to 255 s each on 16 vCPUs (AMD EPYC).", "r²SCAN+rVV10 single point of a slab in our DFT code, 3 runs (42 to 210 atoms): 26 to 180 s each on 16 vCPUs (AMD EPYC)."]}